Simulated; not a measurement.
{"series": "Adsorption of SiHMe3 on hydroxylated HfO₂", "what_changes": "its form and face", "about": "These values are gathered from the members' own records, and the series may have further members that aren't given here. A pair of members is compared in the methods that have both. The methods disagree on it if two put it in opposite orders, each by more than any stated margin, and it's otherwise too close to tell if one is within that margin. Signs are counted likewise. A percentage is null where the mean size is within the margin. Agreement between methods doesn't show that they're right.", "quantities": [{"quantity": "adsorption energy, in eV", "methods_and_checks": ["Plane-wave PAW DFT, with one adsorbate in a periodic slab's cell. A learned potential proposed the poses, r²SCAN+rVV10 relaxed the best, and the other functionals took its lowest structure, which they relaxed again on metals and left as it was elsewhere, so another form may be lower in them. Each value is for the lowest structure found in which the adsorbate stays whole, counted from the clean slab and the free adsorbate, and is negative for binding. A member that reacted in every start, or in effect in its lowest structure, is missing. Reactions weren't searched for and no barrier was calculated, so a member with no remark on a lower product may be only metastable too. Members can also differ in their cell, as each one's coverage shows, and unlike surfaces in their slab's thickness and in how fully they're ended."], "members": [{"member": "hydroxylated monoclinic HfO₂(-111), with 2.3 terminal OH and 2.3 bridging OH per nm²", "note": "0.8 per nm²; H bonded to the surface's Hf at 2.17 Å; its class is unchecked against measurements", "r²SCAN+rVV10": -0.8, "rev-vdW-DF2": -0.66, "RPBE-D3": -0.72, "HSE06-D3": -0.93, "ωB97M-V": -0.83}, {"member": "hydroxylated monoclinic HfO₂(001), with 7.6 bridging OH per nm²", "note": "0.9 per nm²; H bonded to the surface's Hf at 2.26 Å; its class is unchecked against measurements", "r²SCAN+rVV10": -0.7, "rev-vdW-DF2": -0.57, "RPBE-D3": -0.65, "HSE06-D3": -0.8, "ωB97M-V": -0.73}, {"member": "amorphous HfO₂ with 6.7 OH per nm²", "note": "0.8 per nm²; H bonded to the surface's Hf at 2.23 Å; its class is unchecked against measurements", "r²SCAN+rVV10": -0.75, "rev-vdW-DF2": -0.61, "RPBE-D3": -0.71, "HSE06-D3": -0.91, "ωB97M-V": -0.8}], "agreement": {"margin": 0.05, "all methods": {"on_each_member's_sign": {"agree": 3, "disagree": 0}, "on_each_pair's_order": {"agree": 1, "disagree": 0, "too_close_to_tell": 2}}, "rev-vdW-DF2 against r²SCAN+rVV10": {"on_each_member's_sign": {"agree": 3, "disagree": 0}, "on_each_pair's_order": {"agree": 1, "disagree": 0, "too_close_to_tell": 2}, "mean_difference": 0.137, "mean_absolute_difference_as_percent_of_the_mean_size": 18.2, "mean_absolute_difference_in_changes_between_members_as_percent_of_their_mean_size": 10.0}, "RPBE-D3 against r²SCAN+rVV10": {"on_each_member's_sign": {"agree": 3, "disagree": 0}, "on_each_pair's_order": {"agree": 1, "disagree": 0, "too_close_to_tell": 2}, "mean_difference": 0.0567, "mean_absolute_difference_as_percent_of_the_mean_size": 7.6, "mean_absolute_difference_in_changes_between_members_as_percent_of_their_mean_size": 40.0}, "HSE06-D3 against r²SCAN+rVV10": {"on_each_member's_sign": {"agree": 3, "disagree": 0}, "on_each_pair's_order": {"agree": 1, "disagree": 0, "too_close_to_tell": 2}, "mean_difference": -0.13, "mean_absolute_difference_as_percent_of_the_mean_size": 17.3, "mean_absolute_difference_in_changes_between_members_as_percent_of_their_mean_size": 60.0}, "ωB97M-V against r²SCAN+rVV10": {"on_each_member's_sign": {"agree": 3, "disagree": 0}, "on_each_pair's_order": {"agree": 1, "disagree": 0, "too_close_to_tell": 2}, "mean_difference": -0.0367, "mean_absolute_difference_as_percent_of_the_mean_size": 4.9, "mean_absolute_difference_in_changes_between_members_as_percent_of_their_mean_size": 20.0}}}]}